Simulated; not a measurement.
{"material": "P6₄22 TaSi₂(10-10) on Fm-3m SrSe(100)", "family": "metals on semiconductors and insulators", "design": {"substrate": "SrSe", "film": "TaSi2", "fit": 1}, "method": "One abrupt interface between two stoichiometric slabs in vacuum, at 0 K, with the film strained to the substrate. Indices are on the axes of each space group's standard setting. Each crystal was relaxed beforehand in r²SCAN+rVV10 in VASP. The learned potential PET-MAD ranked its faces and endings, and with D3 chose the arrangement, and but for magnetic metals and some other magnets set the film's thinning and inner displacements and each slab's far face, which DFT holds as they are. r²SCAN+rVV10 in our DFT code (PAW, 480 eV, dipole correction) relaxed up to 6 Å on each side of the interface, and the same atoms of each slab alone, for up to three pairs of endings. The values are those of the pair with the highest work of separation less the cost of its two cuts, which is the potential's less what the bare slabs gain in DFT. Band edges are those of the unstrained bulk crystals in HSE06, plus any spin–orbit shift from r²SCAN in VASP, lined up by the atoms' potentials in each slab's middle, and followed to the interface along any field there.", "check_against_measurements": {"summary": "The barriers were compared with published measurements on 249 pairs, whatever face was measured and with a pair's two barriers related by its measured gap, and were 0.45 eV off for electrons and 0.53 for holes (root mean square), with the largest misses on wide gaps. Their differences between two substrates under one metal beat predicting none, though for electrons only narrowly without the gaps of over 5 eV, but those between two metals on one substrate didn't: they were 0.44 eV off against 0.38, though 70% of those measured at 0.2 eV or more had the right sign. The works were compared with those of 62 pairs, mostly from liquid drops on ceramics or glass and then raised by 28% (the median by which the solid metals' calculated surface energies exceed their liquids' measured surface tensions), and were 0.76 J/m² too high on average, most of all on nitrides, SiC and diamond, and their differences were worse than predicting none (1.04 against 0.54 J/m²). The dipole is unchecked. Where two metals' barriers were calculated to differ by 0.65 eV or more, the measured difference was typically a third of that, so a ranking of metals is the calculation's, and may not hold in real contacts. The 25 electron barriers that were calculated at 0.6 eV or less, with 1.5 eV or more for holes, were 0.5 eV too low on average. About a fifth of the library was added after this comparison: most of its magnets, ordered alloys and semimetals, every crystal of over 24 atoms, and those with Pr, Nd or a noble gas. Eleven electron barriers with those metals, seven of them Cr's, were then 0.77 eV off, or 0.43 without Cr on BN, which was 2.2 eV too low. Three more were stopped unfinished.", "properties": {"electron barrier": {"bar": "missed, with an error in a change of substrate of 0.63 eV, against a bar of 0.40 and 1.31 for predicting no change", "least_change_taken_as_resolved": "0.65 eV"}, "hole barrier": {"bar": "missed, with an error in a change of substrate of 0.80 eV, against a bar of 0.40 and 1.71 for predicting no change", "least_change_taken_as_resolved": "0.8 eV"}}, "failed": {"a barrier's change between two metals on one substrate": "an error of 0.44 eV, against a bar of 0.40 and 0.38 for predicting no change", "work of separation": "an error in a change of 1.04 J/m², against a bar of 0.45 and 0.54 for predicting no change"}}, "known_limit": "Against measurements of liquid metals on crystals with a gap, this method's works of separation did worse than predicting no change. They are those of ideal, clean faces, and can be many times the measured ones, above all on diamond, SiC and nitrides. Our DFT code often warns that a k-mesh, which is shifted off Γ, lacks the crystal's symmetry. For 107 bulk crystals with that warning, the HSE06 gaps were within 0.1 eV of VASP's. Its effect on the slabs is untested.", "warnings": ["Nothing tests whether the two crystals would react, or whether this interface could be grown. Other faces, endings or oxygen contents can give very different values."], "substrate": {"formula": "SrSe", "space_group": "Fm-3m", "lattice_lengths_A": [6.251, 6.251, 6.251], "face": "(100)", "cells_in_the_ending": 1, "outer_planes_before_relaxing": "SrSe, SrSe at 3.1 Å", "hse06_gap_eV": 2.94, "r2scan_rvv10_gap_without_spin_orbit_coupling_eV": 2.6, "spin_orbit_coupling_included": true, "bare_ionisation_energy_eV": 4.91, "bare_electron_affinity_eV": 1.97}, "film": {"formula": "TaSi2", "space_group": "P6_422", "lattice_lengths_A": [4.767, 4.767, 6.553], "face": "(10-10)", "cells_in_the_ending": 1, "outer_planes_before_relaxing": "Ta, Si₂ at 0.7 Å, Si at 1.3 Å, Ta₂ at 2.1 Å", "note": "The lattice lengths are the unstrained crystal's, and the bare levels the strained film's.", "bare_work_function_eV": 3.75}, "fit": "4 cells of TaSi₂(10-10) on 6 of SrSe(100), with [0001] along [001], in 117.2 Å² and 180 atoms; the film is strained by −1.7% and −4.6% in the plane and +1.6% along its normal", "values": {"electron_barrier_eV": 0.61, "hole_barrier_eV": 2.33, "work_of_separation_J_per_m2": 1.0, "shortest_distance_across_A": 2.64, "interface_dipole_eV": 1.18}, "standard_errors": {}, "definitions": {"electron_barrier_eV": "The substrate's conduction edge less the Fermi level.", "hole_barrier_eV": "The Fermi level less the substrate's valence edge.", "work_of_separation_J_per_m2": "The energy to part the interface into two relaxed slabs, with the film still strained.", "shortest_distance_across_A": "The shortest distance between an atom of the substrate and one of the film.", "interface_dipole_eV": "How far joining raises the film's levels against the substrate's, from where a common vacuum level puts them."}, "search": ["the learned potential PET-MAD, with D3's dispersion, relaxed 32 placings of 2 pairs of endings, and has a work of separation of 1.07 J/m² for this one", "SrSe ends, before relaxing and in one cell of its face, in SrSe, SrSe at 3.1 Å", "TaSi₂ ends, before relaxing and in one cell of its face, in Ta, Si₂ at 0.7 Å, Si at 1.3 Å, Ta₂ at 2.1 Å", "TaSi₂ is chiral, and the search may have laid it in either hand"], "other_endings": ["in the same DFT with TaSi₂ ending in Si₂, Si at 0.7 Å, Ta₂ at 1.4 Å, Si at 2.2 Å, which ranks 0.24 J/m² behind: electron barrier 1.00 eV, hole barrier 1.94 eV, dipole +1.70 eV and work of separation 0.77 J/m² (its joined cell's furthest atom, of Se, moved 0.56 Å)"], "bonding": "shortest distance across 2.64 Å (Ta–Se, the film's atom first); contacts within 1.17 times their covalent radii and 0.7 Å of both atoms' shortest: Ta–Se 4.3 per nm² at 2.64–2.94 Å, Si–Sr 6.0 per nm² at 3.14–3.53 Å, Ta–Sr 3.4 per nm² at 3.24–3.45 Å", "structure": {"cell_A": [[4.42, 4.42, 0.0], [-13.261, 13.261, 0.0], [0.0, 0.0, 43.2]], "symbols": "Sr Se Sr Se Sr Se Sr Se Sr Se Sr Se Sr Se Sr Se Sr Se Sr Se Sr Se Sr Se Sr Se Sr Se Sr Se Sr Se Sr Se Sr Se Sr Se Sr Se Sr Se Sr Se Sr Se Sr Se Sr Se Sr Se Sr Se Sr Se Sr Se Sr Se Sr Se Sr Se Sr Se Sr Se Sr Se Sr Se Si Si Si Ta Ta Si Si Si Ta Si Si Si Ta Ta Si Si Si Ta Si Si Si Ta Ta Si Si Si Ta Si Si Si Ta Ta Si Si Si Ta Si Si Si Ta Ta Si Si Si Ta Si Si Si Ta Ta Si Si Si Ta Si Si Si Ta Ta Si Si Si Ta Si Si Si Ta Ta Si Si Si Ta Si Si Si Ta Ta Si Si Si Ta Si Si Si Ta Ta Si Si Si Ta Si Si Si Ta Ta Si Si Si Ta Si Si Si Ta Ta Si Si Si Ta", "substrate_atoms": 72, "positions_from_the_learned_potential_A": [[-6.63, 11.05, 6.88], [-8.84, 8.84, 6.8], [-8.84, 8.85, 9.92], [-6.63, 11.05, 9.94], [-6.63, 11.05, 13.05], [-8.84, 8.84, 13.05], [-8.84, 8.84, 16.18], [-6.63, 11.05, 16.18], [-6.53, 11.16, 19.25], [-8.75, 8.95, 19.28], [-8.52, 9.22, 22.28], [-6.14, 11.35, 22.4], [-11.05, 11.05, 6.88], [-8.84, 13.27, 6.8], [-8.84, 13.27, 9.92], [-11.05, 11.05, 9.94], [-11.05, 11.05, 13.05], [-8.84, 13.26, 13.05], [-8.84, 13.26, 16.18], [-11.05, 11.05, 16.18], [-6.68, 15.51, 19.35], [-8.84, 13.24, 19.41], [-8.76, 13.14, 22.64], [-6.86, 15.57, 22.51], [-2.21, 6.63, 6.88], [-4.42, 4.42, 6.8], [-4.42, 4.43, 9.92], [-2.21, 6.63, 9.94], [-2.21, 6.63, 13.05], [-4.42, 4.42, 13.05], [-4.42, 4.42, 16.18], [-2.21, 6.63, 16.18], [-2.23, 6.58, 19.23], [-0.04, 8.81, 19.22], [-0.01, 8.76, 22.27], [-2.28, 6.58, 22.21], [-6.63, 6.63, 6.88], [-4.42, 8.84, 6.8], [-4.42, 8.85, 9.92], [-6.63, 6.63, 9.94], [-6.63, 6.63, 13.05], [-4.42, 8.84, 13.05], [-4.42, 8.84, 16.18], [-6.63, 6.63, 16.18], [-2.23, 10.99, 19.27], [-4.48, 8.83, 19.27], [-4.49, 8.63, 22.33], [-2.28, 10.81, 22.46], [2.21, 2.21, 6.88], [0.0, 0.0, 6.8], [-13.26, 13.27, 9.92], [2.21, 2.21, 9.94], [2.21, 2.21, 13.05], [0.0, 0.0, 13.05], [0.0, 0.0, 16.18], [2.21, 2.21, 16.18], [-11.0, 15.48, 19.34], [0.0, 0.06, 19.39], [0.01, 0.38, 22.56], [-10.78, 15.53, 22.83], [-2.21, 2.21, 6.88], [0.0, 4.42, 6.8], [0.0, 4.43, 9.92], [-2.21, 2.21, 9.94], [-2.21, 2.21, 13.05], [0.0, 4.42, 13.05], [0.0, 4.42, 16.18], [-2.21, 2.21, 16.18], [2.13, 6.57, 19.22], [-0.04, 4.29, 19.34], [-0.34, 4.24, 22.49], [1.84, 6.41, 22.25], [-0.89, 1.91, 36.4], [2.26, 2.34, 36.4], [1.24, 5.98, 35.92], [-12.4, 13.78, 35.11], [0.5, 3.71, 35.11], [2.89, 4.33, 34.57], [-11.07, 15.36, 33.68], [-0.82, 2.13, 33.69], [-8.71, 15.93, 33.04], [-12.52, 13.83, 32.39], [0.62, 3.66, 32.39], [2.89, 4.33, 31.75], [-0.88, 2.22, 30.97], [-11.02, 15.28, 30.97], [-8.71, 15.93, 30.23], [0.55, 3.73, 29.55], [-12.43, 13.78, 29.54], [2.9, 4.35, 28.9], [-0.87, 2.25, 28.19], [-10.98, 15.27, 28.22], [1.26, 6.06, 27.58], [-12.49, 13.8, 26.86], [0.67, 3.75, 26.86], [2.95, 4.36, 25.78], [-11.03, 15.3, 25.51], [-0.69, 2.3, 25.37], [-8.69, 15.8, 24.83], [-4.2, 5.22, 36.4], [-1.06, 5.65, 36.4], [-2.08, 9.3, 35.92], [-2.46, 3.84, 35.11], [-2.81, 7.03, 35.11], [-0.42, 7.64, 34.57], [-1.13, 5.42, 33.68], [-4.14, 5.44, 33.69], [1.23, 5.98, 33.04], [-2.57, 3.89, 32.39], [-2.69, 6.98, 32.39], [-0.42, 7.64, 31.75], [-4.19, 5.53, 30.97], [-1.07, 5.33, 30.97], [1.24, 6.0, 30.22], [-2.75, 7.03, 29.55], [-2.47, 3.84, 29.53], [-0.4, 7.67, 28.92], [-4.19, 5.56, 28.18], [-1.0, 5.35, 28.2], [-2.05, 9.33, 27.61], [-2.49, 3.9, 26.76], [-2.66, 7.03, 26.86], [-0.43, 7.75, 25.78], [-0.93, 5.37, 25.38], [-4.14, 5.71, 25.35], [1.38, 6.18, 24.84], [-7.52, 8.54, 36.4], [-4.37, 8.97, 36.4], [-5.39, 12.61, 35.92], [-5.77, 7.15, 35.11], [-6.13, 10.34, 35.11], [-3.74, 10.96, 34.57], [-4.44, 8.73, 33.68], [-7.45, 8.76, 33.69], [-2.08, 9.3, 33.04], [-5.89, 7.2, 32.39], [-6.01, 10.3, 32.39], [-3.74, 10.96, 31.75], [-7.51, 8.85, 30.97], [-4.39, 8.65, 30.97], [-2.08, 9.3, 30.24], [-6.09, 10.34, 29.55], [-5.82, 7.15, 29.55], [-3.75, 10.94, 28.94], [-7.6, 8.85, 28.24], [-4.32, 8.62, 28.24], [-5.46, 12.54, 27.64], [-5.85, 7.21, 26.85], [-6.1, 10.25, 26.83], [-3.76, 10.95, 26.14], [-4.29, 8.62, 25.43], [-7.7, 8.83, 25.38], [-2.07, 9.56, 24.86], [-10.83, 11.85, 36.4], [-7.69, 12.28, 36.4], [-8.71, 15.93, 35.92], [-9.09, 10.47, 35.11], [-9.44, 13.66, 35.11], [-7.05, 14.27, 34.57], [-7.76, 12.05, 33.68], [-10.77, 12.07, 33.69], [-5.4, 12.62, 33.04], [-9.2, 10.52, 32.39], [-9.32, 13.61, 32.39], [-7.05, 14.28, 31.75], [-10.82, 12.16, 30.97], [-7.7, 11.96, 30.97], [-5.4, 12.6, 30.25], [-9.42, 13.67, 29.55], [-9.15, 10.45, 29.57], [-7.08, 14.24, 28.92], [-10.87, 12.16, 28.22], [-7.73, 11.92, 28.22], [-8.71, 15.92, 27.57], [-9.26, 10.41, 26.91], [-9.36, 13.63, 26.82], [-7.05, 14.14, 25.86], [-7.88, 11.78, 25.44], [-10.88, 12.14, 25.52], [-5.55, 12.27, 24.9]], "relaxed_positions_A": [[-6.63, 11.05, 6.88], [-8.84, 8.84, 6.8], [-8.84, 8.85, 9.92], [-6.63, 11.05, 9.94], [-6.63, 11.05, 13.05], [-8.84, 8.84, 13.05], [-8.84, 8.84, 16.18], [-6.63, 11.05, 16.18], [-6.51, 11.17, 19.25], [-8.74, 8.97, 19.25], [-8.47, 9.19, 22.25], [-6.14, 11.4, 22.33], [-11.05, 11.05, 6.88], [-8.84, 13.27, 6.8], [-8.84, 13.27, 9.92], [-11.05, 11.05, 9.94], [-11.05, 11.05, 13.05], [-8.84, 13.26, 13.05], [-8.84, 13.26, 16.18], [-11.05, 11.05, 16.18], [-6.66, 15.52, 19.37], [-8.82, 13.25, 19.38], [-8.77, 13.11, 22.6], [-6.83, 15.56, 22.57], [-2.21, 6.63, 6.88], [-4.42, 4.42, 6.8], [-4.42, 4.43, 9.92], [-2.21, 6.63, 9.94], [-2.21, 6.63, 13.05], [-4.42, 4.42, 13.05], [-4.42, 4.42, 16.18], [-2.21, 6.63, 16.18], [-2.21, 6.6, 19.26], [-0.01, 8.82, 19.22], [0.02, 8.8, 22.3], [-2.27, 6.65, 22.25], [-6.63, 6.63, 6.88], [-4.42, 8.84, 6.8], [-4.42, 8.85, 9.92], [-6.63, 6.63, 9.94], [-6.63, 6.63, 13.05], [-4.42, 8.84, 13.05], [-4.42, 8.84, 16.18], [-6.63, 6.63, 16.18], [-2.23, 10.99, 19.29], [-4.47, 8.83, 19.25], [-4.51, 8.67, 22.33], [-2.28, 10.82, 22.42], [2.21, 2.21, 6.88], [0.0, 0.0, 6.8], [-13.26, 13.27, 9.92], [2.21, 2.21, 9.94], [2.21, 2.21, 13.05], [0.0, 0.0, 13.05], [0.0, 0.0, 16.18], [2.21, 2.21, 16.18], [-10.97, 15.51, 19.37], [0.04, 0.08, 19.37], [0.08, 0.43, 22.56], [-10.67, 15.59, 22.64], [-2.21, 2.21, 6.88], [0.0, 4.42, 6.8], [0.0, 4.43, 9.92], [-2.21, 2.21, 9.94], [-2.21, 2.21, 13.05], [0.0, 4.42, 13.05], [0.0, 4.42, 16.18], [-2.21, 2.21, 16.18], [2.14, 6.57, 19.23], [-0.04, 4.31, 19.31], [-0.34, 4.25, 22.48], [1.85, 6.39, 22.24], [-0.9, 1.89, 36.48], [2.24, 2.32, 36.47], [1.22, 5.97, 35.99], [-12.42, 13.77, 35.19], [0.49, 3.7, 35.18], [2.88, 4.31, 34.64], [-11.09, 15.35, 33.76], [-0.84, 2.11, 33.76], [-8.73, 15.91, 33.11], [-12.53, 13.82, 32.46], [0.61, 3.65, 32.46], [2.88, 4.31, 31.82], [-0.89, 2.2, 31.05], [-11.03, 15.26, 31.05], [-8.73, 15.91, 30.26], [0.54, 3.71, 29.6], [-12.45, 13.76, 29.59], [2.89, 4.33, 28.93], [-0.91, 2.26, 28.24], [-10.99, 15.24, 28.27], [1.25, 6.05, 27.62], [-12.53, 13.79, 26.87], [0.67, 3.73, 26.88], [2.93, 4.35, 25.78], [-11.03, 15.24, 25.55], [-0.77, 2.4, 25.36], [-8.74, 15.77, 24.8], [-4.22, 5.21, 36.48], [-1.07, 5.64, 36.47], [-2.09, 9.28, 35.99], [-2.47, 3.82, 35.19], [-2.83, 7.01, 35.18], [-0.44, 7.63, 34.64], [-1.14, 5.4, 33.76], [-4.15, 5.43, 33.76], [1.22, 5.97, 33.11], [-2.59, 3.87, 32.46], [-2.71, 6.96, 32.46], [-0.44, 7.63, 31.82], [-4.21, 5.52, 31.05], [-1.09, 5.32, 31.05], [1.23, 5.99, 30.25], [-2.77, 7.01, 29.6], [-2.48, 3.83, 29.57], [-0.42, 7.66, 28.97], [-4.24, 5.57, 28.25], [-0.99, 5.31, 28.27], [-2.07, 9.3, 27.65], [-2.52, 3.94, 26.79], [-2.66, 6.99, 26.89], [-0.43, 7.74, 25.81], [-0.91, 5.33, 25.39], [-4.23, 5.79, 25.33], [1.37, 6.14, 24.82], [-7.53, 8.52, 36.48], [-4.39, 8.95, 36.47], [-5.41, 12.6, 35.99], [-5.79, 7.14, 35.19], [-6.14, 10.33, 35.18], [-3.75, 10.94, 34.64], [-4.46, 8.72, 33.76], [-7.47, 8.74, 33.76], [-2.1, 9.28, 33.11], [-5.9, 7.19, 32.46], [-6.02, 10.28, 32.46], [-3.75, 10.94, 31.82], [-7.52, 8.83, 31.05], [-4.4, 8.63, 31.05], [-2.09, 9.29, 30.27], [-6.12, 10.33, 29.59], [-5.82, 7.13, 29.6], [-3.76, 10.93, 28.97], [-7.63, 8.85, 28.3], [-4.32, 8.58, 28.29], [-5.45, 12.53, 27.67], [-5.9, 7.22, 26.88], [-6.1, 10.22, 26.85], [-3.78, 10.94, 26.1], [-4.29, 8.54, 25.45], [-7.72, 8.87, 25.36], [-2.1, 9.48, 24.85], [-10.85, 11.84, 36.48], [-7.7, 12.27, 36.47], [-8.72, 15.91, 35.99], [-9.1, 10.45, 35.19], [-9.46, 13.64, 35.18], [-7.07, 14.26, 34.64], [-7.77, 12.03, 33.76], [-10.78, 12.06, 33.76], [-5.41, 12.6, 33.11], [-9.22, 10.5, 32.46], [-9.34, 13.59, 32.46], [-7.07, 14.26, 31.82], [-10.84, 12.15, 31.05], [-7.72, 11.95, 31.05], [-5.42, 12.59, 30.27], [-9.44, 13.65, 29.58], [-9.16, 10.44, 29.62], [-7.09, 14.23, 28.94], [-10.92, 12.16, 28.28], [-7.71, 11.88, 28.27], [-8.74, 15.89, 27.62], [-9.28, 10.42, 26.92], [-9.39, 13.58, 26.84], [-7.09, 14.11, 25.94], [-7.84, 11.68, 25.38], [-10.95, 12.14, 25.55], [-5.56, 12.33, 24.89]], "largest_force_eV_per_A": 0.055}, "run_times": ["structure search with the learned potential PET-MAD and D3 (180 atoms): 188 s on 16 vCPUs (Intel Xeon).", "r²SCAN+rVV10 potentials and edges of a bulk crystal in our DFT code (2 atoms): 7 s on 16 vCPUs (Intel Xeon).", "HSE06 band edges of a bulk crystal in our DFT code (2 atoms): 6 s on 16 vCPUs (AMD EPYC).", "r²SCAN+rVV10 relaxation of a slab in our DFT code, 5 runs (72 to 180 atoms): 91 to 1,394 s each on 16 vCPUs (AMD EPYC, Intel Xeon).", "r²SCAN+rVV10 single point of a slab in our DFT code, 5 runs (72 to 180 atoms): 80 to 836 s each on 16 vCPUs (AMD EPYC, Intel Xeon)."]}